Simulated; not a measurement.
{"series": "A film of wurtzite Al₀.₆₇Sc₀.₃₃N (0001), 8 cation planes thick, at the polar bulk's lattice, between Ti-ended TiN(111) electrodes, polarised upwards, with one added N atom", "what_changes": "the defect's depth, from the bottom", "about": "These values are gathered from the members' own records, and the series may have further members that aren't given here. A pair of members is compared in the methods that have both. The methods disagree on it if two put it in opposite orders, each by more than any stated margin, and it's otherwise too close to tell if one is within that margin. Signs are counted likewise. A percentage is null where the mean size is within the margin. Agreement between methods doesn't show that they're right.", "quantities": [{"quantity": "the energy to make the defect, in eV, against half of N₂", "methods_and_checks": ["Each is a shorted, periodic stack at 0 K, relaxed in r²SCAN+rVV10 in VASP from one domain, with interfaces that the learned potential PET-MAD proposed. The other methods are single points on that structure. The electrodes are strained onto the film, by amounts and in cells that can differ between members. An alloy is one ordered arrangement. A stack with an electrode of pure Fe, Co or Ni has collinear spin, and any other has no spin, even if it's magnetic. A defect can trade electrons with the electrodes, and a charged one is then a sheet of charge, which can cost more than a dilute one would. These energies have no measured values to be checked against. Faces of nearly the same energy can have very different barriers, and the search can miss a lower one. Between HfO₂, Hf₀.₅Zr₀.₅O₂ and ZrO₂ on one electrode, beyond the usual shift between those films, 30% of the barriers differed by over 0.25 eV (14% of their mean), and the worst by 2.5 eV, which can reverse the change on switching. So such a difference may come from the face that was found, and not from the film or electrode."], "members": [{"member": "in the bottom electrode", "note": "There is one in 55 Å², and the atom is -6.9 Å above the bottom cation plane. It has doubts on a defect that left its place.", "r²SCAN+rVV10": 5.12, "PBEsol": 5.07, "LDA": 4.84, "RPBE": 5.35}, {"member": "in the layer of cation plane 2", "note": "There is one in 55 Å², and the atom is 1.9 Å above the bottom cation plane.", "r²SCAN+rVV10": 1.51, "PBEsol": 1.45, "LDA": 0.98, "RPBE": 2.34}, {"member": "in the layer of cation plane 3", "note": "There is one in 55 Å², and the atom is 4.4 Å above the bottom cation plane.", "r²SCAN+rVV10": 2.07, "PBEsol": 1.97, "LDA": 1.5, "RPBE": 2.83}, {"member": "in the layer of cation plane 4", "note": "There is one in 55 Å², and the atom is 7.8 Å above the bottom cation plane.", "r²SCAN+rVV10": 2.46, "PBEsol": 2.29, "LDA": 1.85, "RPBE": 3.0}, {"member": "in the layer of cation plane 5", "note": "There is one in 55 Å², and the atom is 9.6 Å above the bottom cation plane.", "r²SCAN+rVV10": 2.42, "PBEsol": 2.32, "LDA": 1.83, "RPBE": 3.2}, {"member": "in the layer of cation plane 6", "note": "There is one in 55 Å², and the atom is 12.1 Å above the bottom cation plane.", "r²SCAN+rVV10": 2.43, "PBEsol": 2.31, "LDA": 1.8, "RPBE": 3.27}, {"member": "in the layer of cation plane 7", "note": "There is one in 55 Å², and the atom is 16.0 Å above the bottom cation plane. It has doubts on a distorted electrode and large moves of the atoms near its defect.", "r²SCAN+rVV10": 2.33, "PBEsol": 1.97, "LDA": 1.45, "RPBE": 3.02}, {"member": "in the top electrode", "note": "There is one in 55 Å², and the atom is 23.2 Å above the bottom cation plane.", "r²SCAN+rVV10": 5.12, "PBEsol": 5.09, "LDA": 4.87, "RPBE": 5.34}], "agreement": {"margin": 0.05, "all methods": {"on_each_member's_sign": {"agree": 8, "disagree": 0}, "on_each_pair's_order": {"agree": 22, "disagree": 0, "too_close_to_tell": 6}}, "PBEsol against r²SCAN+rVV10": {"on_each_member's_sign": {"agree": 8, "disagree": 0}, "on_each_pair's_order": {"agree": 23, "disagree": 0, "too_close_to_tell": 5}, "mean_difference": -0.124, "mean_absolute_difference_as_percent_of_the_mean_size": 4.2, "mean_absolute_difference_in_changes_between_members_as_percent_of_their_mean_size": 7.6}, "LDA against r²SCAN+rVV10": {"on_each_member's_sign": {"agree": 8, "disagree": 0}, "on_each_pair's_order": {"agree": 23, "disagree": 0, "too_close_to_tell": 5}, "mean_difference": -0.542, "mean_absolute_difference_as_percent_of_the_mean_size": 18.5, "mean_absolute_difference_in_changes_between_members_as_percent_of_their_mean_size": 15.7}, "RPBE against r²SCAN+rVV10": {"on_each_member's_sign": {"agree": 8, "disagree": 0}, "on_each_pair's_order": {"agree": 23, "disagree": 0, "too_close_to_tell": 5}, "mean_difference": 0.611, "mean_absolute_difference_as_percent_of_the_mean_size": 20.8, "mean_absolute_difference_in_changes_between_members_as_percent_of_their_mean_size": 19.9}}}]}